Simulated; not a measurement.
{"formula": "Cm2SBr4", "space_group": "C2/c", "property": "altermagnetism and spin splitting", "method": {"name": "r²SCAN+rVV10", "program": "dft", "known_error": "Its classing of a given order agreed with a second analysis for all 137 antiferromagnets in our tests, so it is as sure as the calculated order and structure."}, "notes": ["The values leave out spin–orbit coupling.", "The remaining notes are on the crystal's structure and ground state.", "Nearly all the compounds of Cm from which the hull is built are copies of like elements' compounds, so a missing competing phase is likelier than usual.", "The gap of a halide in r²SCAN+rVV10 is typically 25 to 35% too narrow, by our tests.", "With spin–orbit coupling a gap in r²SCAN+rVV10 is usually too narrow, so it needn't be nearer the real one than the gap without.", "r²SCAN+rVV10 can choose the wrong magnetic order, or give one to a crystal that really has none."], "caution": "The crystal's structure or ground state is in some doubt; see the notes after the results.", "structure": {"cell": {"a": 15.872, "b": 6.689, "c": 7.231, "beta": 98.12}, "sites": [["Cm", "8f", 0.1018, 0.1982, 0.0722], ["S", "4e", 0, 0.9392, 0.25], ["Br", "8f", 0.0897, 0.3879, 0.4322], ["Br", "8f", 0.2184, 0.0857, 0.8118]], "relaxed_in": "r²SCAN+rVV10", "starting_structure": "a guess, made by putting other elements into another crystal's structure, with its cell estimated from like compounds, by learned potentials and a fit to DFT's volumes"}, "values": {"is_altermagnet": false, "largest_spin_moment_within_a_sphere_μB": 6.73, "best_other_order_less_best_altermagnet_meV_per_magnetic_atom": -2.7}, "ground_state": {"method": "r²SCAN+rVV10", "program": "dft", "energy_above_hull_meV_per_atom": 7, "magnetic_order": "antiferromagnetic"}, "notes_on_the_results": {"notes": ["In the calculated order, spins are opposed in all of the Cm–Cm pairs at 4.20 Å and in all at 4.40 Å. The real crystal's pattern can be another.", "It isn't an altermagnet, since a translation takes one spin's atoms to the other's, which makes the two spins' bands the same at every k-point. Of the orders that were searched, the best altermagnet lies 2.7 meV per Cm higher. That compares the best order of each sort on the structure and k-points of the search's rougher runs, and so leaves out what each gains by relaxing.", "The remaining notes are on the crystal's structure and ground state.", "The ground state's band edges weren't searched for again with spin–orbit coupling, so its gap with that may be too wide."]}}